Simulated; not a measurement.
{"property": "ideal tensile strength", "host": "Ta3N5", "host_structure": "anosovite-type", "load": "tension along [0 1 0]", "series": ["Ideal strengths of anosovite-type Ta3N5", "The ideal strength of anosovite-type crystals in tension along [0 1 0]"], "definition": "The crystal is stretched along [0 1 0], which is z, with its atoms and the other five stresses relaxed. The x axis is along [1 0 0]. The ideal strength is the first peak of the true stress against the engineering strain, along a path that keeps the cell's periodicity and the symmetry that the load leaves. It is an upper bound for a crystal with no defects, and real ones usually fail far below it.", "method": "r²SCAN, PBEsol and RPBE each relaxed the crystal and followed its own path, in VASP 6.6.1 (a patched build), in a cell of 16 atoms with 96 k-points and Gaussian smearing of 0.07 eV. All values are from plane waves to 600 eV and the PAW datasets Ta_sv_GW and N_GW_new. Stresses were corrected for the basis's Pulay stress. An optimiser of ours relaxed whatever the load's symmetry leaves free, until what was left should change the stress by about 1% or 0.02 GPa, though a point, even the peak, can be some 6% high where the crystal is about to give way. The highest point was then nudged, within that symmetry, and relaxed again more tightly. A fall of under 2% or 0.03 GPa isn't counted as a peak. The peak is the highest calculated point, so its strain can be off by half a step, and its stress can be about 2% low. HSE06 is a single point at r²SCAN's peak, on 16 k-points. Its stress is the slope of its energy along that path, with r²SCAN's change to the finer mesh added, so it only estimates its own peak. The runs had no spin. r²SCAN's path was tested near its highest stress, and further back if it was unstable there. The test took the phonons by finite displacements (Phonopy), at the 2 wavevectors of a supercell of 32 atoms with 20 k-points, and long waves in every direction from the elastic constants under that stress. It misses instabilities at other wavevectors, and any that has healed by that strain. Wavevectors are in the conventional cell's reciprocal vectors. Gaps are those on the k-mesh. There is no spin–orbit coupling, zero-point motion or temperature.", "known_errors": "On the cases calculated so far, the main method missed its check against published measurements, most of them taken from abstracts or at second hand: the limit in tension should be at least the strength of the best whiskers, nanowires and sheets, and was 2.4 times that at the median of 31 axes. But it was over 10% below in 5, mostly fcc metals along [1 1 0], whose measurements are themselves doubtful. Over all, the order was right in 84% of the pairs whose measurements differ by over 30%. In a sample of cases, a finer k-mesh with less smearing moved most peaks by under 1%, but several metals' by up to 7%. Where a curve pauses, the mesh can also decide whether that pause counts as the first peak, and so change the value severalfold. Single points in a second code, our DFT code, on the same structures gave most peak stresses within 2%, and all over 1 GPa within 6%. Where PBEsol's peak was estimated in the same way as HSE06's, as a test, it missed that functional's own by 1% at the median, but by over 10% in a few cases.", "peak_stress_GPa": {"r2SCAN": 35.9, "PBEsol": 36.9, "RPBE": 29.4, "HSE06": 36.5}, "agreement": "The methods span 7.5 GPa, or 22% of their mean size.", "strain_at_the_peak_percent": {"r2SCAN": 15.0, "PBEsol": 16.2, "RPBE": 13.5}, "how_the_path_ends": {"r2SCAN, PBEsol and RPBE": "The stress passes through a smooth peak."}, "earlier_instability": "In r²SCAN no tested phonon or long wave is clearly unstable at a strain of 12.5%, where the stress is 96% of its highest.", "peak_stress_over_modulus_under_this_load_r2SCAN": 0.115, "unstrained_crystal": {"space_group": "Cmcm (63)", "conventional_cell_to_which_the_indices_refer": {"r2SCAN": {"a_ang": 3.874, "b_ang": 10.262, "c_ang": 10.296}, "PBEsol": {"a_ang": 3.88, "b_ang": 10.22, "c_ang": 10.241}, "RPBE": {"a_ang": 3.921, "b_ang": 10.358, "c_ang": 10.399}}, "modulus_under_this_load_from_the_elastic_constants_r2SCAN_GPa": 312, "the_same_from_a_parabola_through_the_path's_first_three_points_r2SCAN_GPa": 312, "structure_r2SCAN": {"cell_ang": [[1.937, 0.0, -5.131], [1.937, 0.0, 5.131], [0.0, -10.296, 0.0]], "atoms_ang": ["Ta 1.937 -2.574 -3.113", "Ta 1.937 -7.722 3.113", "Ta 1.937 -5.765 -3.761", "Ta 1.937 -0.617 3.761", "Ta 1.937 -9.679 -3.761", "Ta 1.937 -4.531 3.761", "N 1.937 -2.574 2.700", "N 1.937 -7.722 -2.700", "N 1.937 -1.223 -4.649", "N 1.937 -6.371 4.649", "N 1.937 -3.925 -4.649", "N 1.937 -9.073 4.649", "N 1.937 -0.762 -1.972", "N 1.937 -5.910 1.972", "N 1.937 -4.386 -1.972", "N 1.937 -9.534 1.972"]}}, "path_r2SCAN": {"columns": ["strain_percent", "stress_GPa", "energy_meV_per_atom", "volume_change_percent", "strain_along_x_percent", "strain_along_y_percent", "the_Ta–N_bond_that_stretches_most_ang", "gap_eV"], "rows": ["0.0 | 0.01 | 0.0 | 0.0 | 0.0 | 0.0 | 2.259 | 1.63", "1.0 | 3.14 | 1.2 | 0.4 | -0.5 | -0.1 | 2.271 | 1.69", "2.5 | 7.85 | 7.7 | 1.0 | -1.1 | -0.3 | 2.288 | 1.72", "5.0 | 15.6 | 30.5 | 2.0 | -2.2 | -0.7 | 2.324 | 1.69", "7.5 | 23.0 | 67.6 | 3.0 | -3.2 | -1.0 | 2.369 | 1.47", "10.0 | 29.5 | 117.5 | 4.1 | -4.0 | -1.4 | 2.443 | 1.24", "12.5 | 34.6 | 177.7 | 5.3 | -4.7 | -1.8 | 2.548 | 1.04", "15.0 | 35.9 | 243.4 | 6.9 | -5.0 | -2.1 | 2.751 | 0.96", "17.5 | 35.1 | 309.5 | 8.8 | -5.1 | -2.4 | 2.979 | 1.0"]}, "tests_of_stability_r2SCAN": {"columns": ["strain_percent", "lowest_phonon", "stiffness_of_the_softest_long_wave_GPa"], "rows": ["12.5 | 1.18 THz at q = (0, 0, 0.5) | 39.6"]}, "path_PBEsol_strain_percent_and_stress_GPa": "0.0 -0.02; 1.0 2.88; 2.5 7.2; 5.0 14.4; 7.5 21.3; 10.0 28.0; 12.5 33.6; 15.0 36.7; 16.2 36.9; 17.5 36.6; 20.0 34.7", "path_RPBE_strain_percent_and_stress_GPa": "0.0 0.0; 1.0 2.77; 2.5 6.92; 5.0 13.8; 7.5 20.1; 10.0 25.5; 12.5 29.1; 13.5 29.4; 15.0 28.7; 17.5 24.7", "at_the_highest_stress_r2SCAN": {"space_group": "Cmcm (63)", "stresses_xx_yy_zz_yz_xz_xy_GPa_tension_positive": [0.04, 0.02, 35.9, 0.0, 0.0, 0.0], "bonds_in_the_cell_with_their_lengths_unstrained_and_here_ang": ["4 Ta–N: 2.26 to 2.75", "4 Ta–N: 2.05 to 2.22", "4 Ta–N: 1.95 to 2.04", "4 Ta–N: 2.23 to 2.31", "4 Ta–N: 2.14 to 2.17", "8 Ta–N: 2.03 to 2.03", "4 Ta–N: 2.05 to 2.00", "4 Ta–N: 2.04 to 1.98"], "structure": {"cell_ang": [[1.84, 0.0, -5.901], [1.84, 0.0, 5.901], [0.0, -10.078, 0.0]], "atoms_ang": ["Ta 1.840 -2.519 -3.524", "Ta 1.840 -7.558 3.524", "Ta 1.840 -5.708 -4.537", "Ta 1.840 -0.669 4.537", "Ta 1.840 -9.408 -4.537", "Ta 1.840 -4.370 4.537", "N 1.840 -2.519 3.153", "N 1.840 -7.558 -3.153", "N 1.840 -1.164 -5.281", "N 1.840 -6.203 5.281", "N 1.840 -3.875 -5.281", "N 1.840 -8.914 5.281", "N 1.840 -0.795 -2.208", "N 1.840 -5.834 2.208", "N 1.840 -4.244 -2.208", "N 1.840 -9.283 2.208"]}}, "gaps_there_on_HSE06's_mesh_eV": {"HSE06": 1.67, "r2SCAN": 1.08}, "run_times": ["r²SCAN relaxation of the crystal, in VASP (16 atoms): 877 s on 32 vCPUs (AMD EPYC).", "r²SCAN relaxations along the path, in VASP (16 atoms): 1,334 s on 32 vCPUs (AMD EPYC).", "HSE06 single point at the peak, in VASP (16 atoms): 1,683 s on 32 vCPUs (AMD EPYC).", "r²SCAN single point at the peak, in VASP (16 atoms): 43 s on 32 vCPUs (AMD EPYC).", "r²SCAN phonons and stiffness of the unstrained crystal, in VASP (32 atoms): 2,531 s on 32 vCPUs (AMD EPYC).", "r²SCAN phonons and stiffness of the strained crystal, in VASP (32 atoms): 3,275 s on 32 vCPUs (AMD EPYC).", "PBEsol relaxation of the crystal, in VASP (16 atoms): 207 s on 32 vCPUs (Intel Xeon).", "PBEsol relaxations along the path, in VASP (16 atoms): 1,271 s on 32 vCPUs (Intel Xeon).", "RPBE relaxation of the crystal, in VASP (16 atoms): 263 s on 32 vCPUs (AMD EPYC).", "RPBE relaxations along the path, in VASP, 2 runs (16 atoms): 217 to 1,233 s each on 32 vCPUs (AMD EPYC)."]}